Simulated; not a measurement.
{"material": "amorphous Si₄₁Al₃₄Sc₂₅ oxide", "family": "silicate, aluminate and oxynitride glasses", "design": {"Al": 34, "Mg": 0, "Sr": 0, "La": 0, "Y": 0, "Sc": 25, "Ta": 0, "Ti": 0, "nitrogen": 0}, "nominal_atomic_percent": {"Si": 15.16, "Al": 12.57, "Sc": 9.24, "O": 63.03}, "method": "One small cell of this glass, which a learned potential quenched from the melt. r²SCAN in the DFT code relaxed the atoms without spin, in a cell whose volume the potential had set, and HSE06 was run on the result. A gap lies between a cell's highest filled and lowest empty levels at Γ, so tail and defect states count. The formation energy is from the elements' crystals and O₂ and N₂ molecules, with no correction. The quench is many orders of magnitude faster than any real melt's, and the glass has no hydrogen or pores, so a deposited film may be denser or lighter. This composition may crystallise or unmix when it is really melted.", "check_against_measurements": "None of these values has been checked against measurements.", "atoms_in_the_cell": {"Al": 10, "O": 51, "Sc": 8, "Si": 12}, "shows_crystalline_order": false, "formation_energy_ev_per_atom": -3.198, "r2scan_gap_ev": 4.275, "hse06_gap_ev": 5.64, "relaxation": {"converged": true, "steps": 7, "energy_change_ev": -0.092, "largest_force_left_ev_per_angstrom": 0.038}, "structure_from_the_learned_potential": {"cubic_cell_side_angstrom": 10.174, "positions_angstrom": {"Al": [[9.793, 8.993, 2.729], [3.127, 6.303, 9.664], [6.034, 1.362, 2.902], [4.586, 0.781, 5.292], [7.177, 9.167, 4.895], [1.508, 1.234, 6.598], [3.802, 7.214, 2.306], [1.356, 6.769, 7.537], [8.291, 9.244, 9.939], [2.443, 9.462, 9.074]], "O": [[2.81, 4.13, 3.915], [0.464, 7.891, 6.379], [9.985, 6.208, 0.32], [2.385, 2.197, 1.693], [3.833, 2.89, 8.366], [4.318, 8.471, 1.256], [5.676, 7.135, 7.502], [2.241, 7.666, 8.872], [0.716, 2.672, 4.012], [1.475, 2.664, 9.493], [8.555, 0.443, 8.809], [9.999, 1.021, 6.072], [10.018, 1.774, 1.047], [7.9, 1.373, 2.546], [7.554, 9.26, 6.621], [4.347, 1.644, 3.656], [6.276, 3.221, 3.297], [8.474, 3.241, 4.834], [5.901, 4.406, 7.792], [0.728, 0.086, 3.269], [5.197, 6.178, 2.533], [5.014, 2.451, 6.086], [4.685, 9.405, 6.235], [0.477, 7.402, 2.732], [9.084, 8.066, 8.837], [3.18, 7.547, 3.917], [8.595, 3.77, 2.163], [6.518, 9.062, 9.847], [6.231, 7.742, 4.471], [1.516, 3.034, 7.01], [0.817, 4.853, 2.356], [7.542, 5.524, 3.753], [1.738, 0.09, 0.262], [2.643, 6.571, 6.345], [2.766, 0.968, 5.442], [0.561, 5.153, 4.953], [8.738, 9.287, 4.135], [8.937, 9.069, 1.284], [4.229, 9.765, 9.204], [5.514, 0.659, 1.363], [6.311, 1.741, 8.177], [6.245, 0.409, 4.439], [2.451, 6.485, 1.18], [2.304, 5.072, 8.681], [7.548, 5.97, 9.111], [4.825, 5.998, 9.648], [10.004, 5.758, 7.883], [7.695, 2.472, 0.068], [5.223, 5.502, 5.044], [1.475, 10.141, 7.786], [8.677, 2.973, 7.803]], "Sc": [[2.279, 1.382, 3.441], [1.366, 7.083, 4.776], [9.374, 1.225, 4.186], [4.602, 3.645, 4.414], [5.903, 9.187, 7.795], [4.365, 7.346, 5.736], [9.569, 9.438, 7.146], [9.752, 3.824, 6.423]], "Si": [[0.82, 6.257, 1.593], [7.882, 1.943, 8.718], [1.403, 1.631, 0.575], [9.116, 6.435, 9.098], [5.117, 9.59, 0.452], [6.095, 6.242, 3.855], [5.993, 5.88, 8.533], [8.573, 2.335, 1.398], [7.752, 3.922, 3.544], [5.282, 2.916, 7.634], [2.313, 3.471, 8.404], [1.219, 4.199, 3.782]]}}, "structure_relaxed_by_dft": {"cubic_cell_side_angstrom": 10.174, "positions_angstrom": {"Al": [[9.783, 8.967, 2.719], [3.12, 6.304, 9.674], [6.047, 1.373, 2.902], [4.603, 0.788, 5.288], [7.178, 9.162, 4.889], [1.527, 1.226, 6.589], [3.813, 7.221, 2.316], [1.363, 6.752, 7.549], [8.276, 9.259, 9.946], [2.433, 9.473, 9.077]], "O": [[2.816, 4.167, 3.935], [0.461, 7.88, 6.388], [9.975, 6.232, 0.333], [2.423, 2.135, 1.691], [3.829, 2.887, 8.369], [4.286, 8.503, 1.276], [5.669, 7.124, 7.492], [2.251, 7.663, 8.867], [0.748, 2.636, 4.001], [1.484, 2.656, 9.507], [8.556, 0.462, 8.811], [10.005, 1.037, 6.067], [10.03, 1.819, 1.087], [7.913, 1.399, 2.544], [7.56, 9.258, 6.615], [4.357, 1.644, 3.662], [6.279, 3.24, 3.316], [8.491, 3.225, 4.807], [5.89, 4.423, 7.789], [0.716, 0.073, 3.245], [5.222, 6.204, 2.512], [5.012, 2.465, 6.095], [4.696, 9.393, 6.228], [0.478, 7.376, 2.752], [9.071, 8.078, 8.838], [3.168, 7.553, 3.927], [8.58, 3.812, 2.157], [6.505, 9.063, 9.833], [6.218, 7.755, 4.458], [1.522, 3.028, 7.016], [0.839, 4.823, 2.342], [7.552, 5.537, 3.776], [1.666, 0.078, 0.243], [2.63, 6.558, 6.327], [2.785, 0.954, 5.446], [0.546, 5.113, 4.944], [8.753, 9.284, 4.146], [8.905, 9.058, 1.294], [4.219, 9.774, 9.209], [5.532, 0.659, 1.368], [6.311, 1.78, 8.196], [6.271, 0.423, 4.448], [2.445, 6.485, 1.186], [2.308, 5.073, 8.673], [7.543, 5.971, 9.118], [4.818, 6.01, 9.648], [10.008, 5.775, 7.907], [7.707, 2.506, 0.064], [5.207, 5.517, 5.012], [1.475, 10.13, 7.766], [8.676, 2.98, 7.795]], "Sc": [[2.294, 1.325, 3.427], [1.364, 7.055, 4.788], [9.379, 1.191, 4.16], [4.588, 3.643, 4.418], [5.905, 9.153, 7.788], [4.352, 7.346, 5.718], [9.569, 9.436, 7.137], [9.744, 3.733, 6.384]], "Si": [[0.812, 6.247, 1.604], [7.878, 1.958, 8.725], [1.398, 1.626, 0.59], [9.108, 6.45, 9.102], [5.114, 9.6, 0.449], [6.104, 6.256, 3.846], [5.987, 5.888, 8.542], [8.578, 2.373, 1.407], [7.75, 3.941, 3.544], [5.277, 2.93, 7.639], [2.308, 3.464, 8.415], [1.228, 4.17, 3.777]]}}, "run_times": ["a learned potential's quench at 7 K/ps in LAMMPS, 4 melts to a run, 4 runs (403 atoms): 3,158 to 3,346 s each on 4 vCPUs (Intel Xeon).", "a learned potential's quench of 6 small cells in LAMMPS (81 atoms): 206 s on 4 vCPUs (AMD EPYC).", "r²SCAN relaxation, 6 runs (79 to 81 atoms): 28 to 59 s each on 16 vCPUs (AMD EPYC, Intel Xeon).", "r²SCAN single point, 6 runs (79 to 81 atoms): 5 to 16 s each on 16 vCPUs (AMD EPYC, Intel Xeon).", "HSE06 single point, 6 runs (79 to 81 atoms): 12 to 39 s each on 16 vCPUs (AMD EPYC, Intel Xeon)."]}